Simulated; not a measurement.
{"formula": "FrAgGeO3", "space_group": "C2/m", "property": "Bader charges", "method": {"name": "r²SCAN, with Bader's analysis of the density", "program": "our DFT code", "known_error": "In our tests on over 100 crystals, our DFT code's and VASP's mean charges of an element differed by 0.01 e in the median, and by about 0.3 e at most, in perchlorates, where our DFT code's match a calculation with all the electrons."}, "notes": ["Sites are numbered by element in the order of the structure's list, and are given only where an element's atoms differ by 0.05 e or more.", "A Bader charge is not an oxidation state: in a salt it's usually smaller, and in an alloy it also counts how the atoms share the space.", "Our own script averages the atoms' charges, and gives any maximum of the density on a bond between two like atoms of a non-metal or metalloid to those atoms.", "The values leave out spin–orbit coupling.", "The remaining notes are on the crystal's structure and ground state.", "Nearly all the compounds of Fr from which the hull is built are copies of like elements' compounds, so a missing competing phase is likelier than usual.", "r²SCAN puts Cu's and Ag's filled d levels too high, so such a compound's gap is typically 0.8 to 1.5 eV too narrow, and can close."], "structure": {"cell": {"a": 13.278, "b": 6.29, "c": 7.641, "beta": 120.66}, "sites": [["Fr", "4i", 0.1912, 0, 0.7064], ["Ag", "4g", 0, 0.2448, 0], ["Ge", "4i", 0.4545, 0, 0.6165], ["O", "4i", 0.3975, 0, 0.3429], ["O", "8j", 0.0808, 0.2636, 0.3121]], "relaxed_in": "r²SCAN", "starting_structure": "a guess, made by putting other elements into another crystal's structure, with its cell estimated from like compounds, by learned potentials and a fit to DFT's volumes"}, "values": {"mean_charges_e": {"Fr": 0.89, "Ag": 0.49, "Ge": 2.35, "O": -1.25}, "charges_of_unlike_sites_e": {"O1": -1.31, "O2": -1.21}, "mean_basin_volumes_Å3": {"Fr": 43.6, "Ag": 27.0, "Ge": 8.6, "O": 18.0}}, "ground_state": {"method": "r²SCAN", "program": "our DFT code", "energy_above_hull_meV_per_atom": 29, "magnetic_order": "none"}, "notes_on_the_results": {"notes": ["The basins leave out 3% of the cell, where the density is under 0.001 electrons per bohr³."]}, "run_times": {"this_property": ["Our DFT code, r²SCAN single point with Bader charges (12 atoms, 144 k-points): 72 s on 4 vCPUs (Intel Xeon)."]}}